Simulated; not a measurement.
{"property": "segregation of a dopant, solute or vacancy to a planar fault", "host": "GaAs", "host_structure": "zinc-blende", "fault": "antiphase boundary on (1 1 0)", "guest": "Mn on a site of Ga, at a charge of −1", "series": ["Guests on sites of Ga at the antiphase boundary on (1 1 0) in zinc-blende GaAs"], "definition": "A segregation energy is that of the cell with the guest at a site, less that with it at the reference, 9.1 Å from the fault's middle. A negative one means that the fault binds the guest. The two elements change places across the boundary, so that as built like atoms bond, as many of each. As the clean fault relaxed, its two sides moved 0.3 Å sideways from the ideal structure's. The cell has a uniform background of opposite charge, and no free carriers. The record is for this charge alone, which needn't be the stable one.", "method": "r²SCAN in VASP 6.6.1, with plane waves and PAW, in a fixed periodic cell of 216 sites, in which the faults lie 18 Å apart and the guest 11.3 Å from its images. The learned potential PET-MAD, which knows no charge, relaxed 20 starts, with the guest or its neighbours pushed off each site. r²SCAN relaxed every atom, from each ideal site, shaken and without symmetry. It took the PAW files As, Ga and Mn_pv, and our own optimiser moved the atoms. Any Bader charges are critic2's, on VASP's grid, and any moments are within the PAW spheres. The plane waves had a cutoff of 350 eV, with Gaussian smearing of 0.01 eV, and energies are taken to zero width. The k-mesh was 2×2×1, shifted off Γ. Each final structure was run with and without spin, unless it had closed shells and a gap of over 0.4 eV, and the lower state kept. HSE06 and PBEsol repeated the main sites as single points on r²SCAN's structures, at 350 and 350 eV. The structures were scaled by 1.002 for PBEsol, which brings the pure host to that functional's own volume. HSE06 began from r²SCAN's spin, at the one k-point (¼, ¼, ¼) and with a coarser grid for the orbitals, and its energies add r²SCAN's change from those to its own mesh and grid. There is no spin–orbit coupling, and no vibration or temperature. Neighbours are listed out to 3.00 Å, or to 1.22 times the nearest one's distance if that is more. The clean fault's and the perfect crystal's values are from smaller cells, with their own meshes and cutoffs. VASP's warning BRMIX is harmless where it comes from starting a charged cell with neutral atoms' densities.", "known_errors": "No segregation energy has been checked against a measurement. Wider or longer cells moved ten guests' energies by 0.003 eV (3%) on average, and at most by 0.019. A search with about three times the starts, and harder shakes, changed one of 32 cases drawn at random by over 0.01 eV: an interstitial H, by 0.08. None of those guests had a lone pair. Any checks and tests that are quoted were made in another program, our DFT code, on like cells. On 33 cases in semiconductors, the two programs' segregation energies differed on average by 0.005 eV (2%) in r²SCAN and 0.004 (2%) in HSE06, and at most by 0.04 of 1.5 eV.", "doubts": ["Some of these results are doubtful; see the notes after them."], "segregation_energy_on_the_site_nearest_the_fault's_middle_eV": {"r2SCAN": 0.476, "HSE06": 0.521, "PBEsol": 0.366}, "agreement": "The methods agree on the sign. They span 0.155, or 34% of their mean size.", "lowest_site_near_the_fault": {"height_ang": -3.02, "segregation_energy_eV": {"r2SCAN": -0.088, "HSE06": -0.09, "PBEsol": -0.084}}, "sites": [{"height_ang": -0.95, "segregation_energy_eV": {"r2SCAN": 0.476, "HSE06": 0.521, "PBEsol": 0.366}, "r2SCAN": {"without_the_guest": {"neighbours_ang": "1 Ga at 2.415, 1 As at 2.460, 2 As at 2.480"}, "neighbours_ang": "2 As at 2.467, 1 Ga at 2.469, 1 As at 2.474", "move_off_the_site_ang": 0.17, "bader_charge_e": 0.8, "moment_muB": 4.15, "gap_on_a_mesh_that_misses_the_band_edges_eV": 0.77}}, {"height_ang": -3.02, "segregation_energy_eV": {"r2SCAN": -0.088, "HSE06": -0.09, "PBEsol": -0.084}, "r2SCAN": {"without_the_guest": {"neighbours_ang": "2 As at 2.452, 1 As at 2.465, 1 As at 2.487"}, "neighbours_ang": "1 As at 2.479, 1 As at 2.491, 1 As at 2.498, 1 As at 2.509", "move_off_the_site_ang": 0.04, "bader_charge_e": 0.9, "moment_muB": 4.22, "gap_on_a_mesh_that_misses_the_band_edges_eV": 1.03}}, {"height_ang": -5.05, "segregation_energy_eV": {"r2SCAN": 0.012}, "r2SCAN": {"without_the_guest": {"neighbours_ang": "1 As at 2.446, 1 As at 2.451, 2 As at 2.456"}, "neighbours_ang": "1 As at 2.477, 3 As at 2.482", "move_off_the_site_ang": 0.02, "bader_charge_e": 0.9, "moment_muB": 4.2, "gap_on_a_mesh_that_misses_the_band_edges_eV": 1.08}}, {"height_ang": -7.03, "segregation_energy_eV": {"r2SCAN": -0.04}, "r2SCAN": {"without_the_guest": {"neighbours_ang": "2 As at 2.455, 2 As at 2.462"}, "neighbours_ang": "1 As at 2.483, 1 As at 2.489, 2 As at 2.497", "move_off_the_site_ang": 0.02, "bader_charge_e": 0.9, "moment_muB": 4.22, "gap_on_a_mesh_that_misses_the_band_edges_eV": 1.17}}, {"height_ang": 9.05, "role": "the reference", "stands_at_eV": 0.0, "r2SCAN": {"without_the_guest": {"neighbours_ang": "4 As at 2.454"}, "neighbours_ang": "4 As at 2.483", "move_off_the_site_ang": 0.01, "bader_charge_e": 0.9, "moment_muB": 4.21, "gap_on_a_mesh_that_misses_the_band_edges_eV": 1.2}}], "clean_fault_r2SCAN": {"energy_mJ_per_m2": 497, "expansion_along_the_normal_ang": 0.044, "volume_for_each_site_ang3": 22.86}, "perfect_crystal_r2SCAN": {"space_group": "F-43m (216)", "unstrained_cell_to_which_the_indices_refer": {"a_ang": 5.672, "b_ang": 5.672, "c_ang": 5.672, "alpha": 90.0, "beta": 90.0, "gamma": 90.0}, "bulk_modulus_at_fixed_shape_and_sites_GPa": 74, "unstrained_gap_on_its_own_denser_mesh_eV": 0.98}, "structures_r2SCAN": {"about": "The atoms are those nearest the guest, in Å from it, with z along the fault's normal.", "cell_ang": [[0.0, 11.344, 0.0], [-12.032, 0.0, 0.0], [0.0, 0.0, 36.183]], "at_a_height_of_-0.95_ang": ["Mn 0.000 0.000 0.000", "As -0.010 -1.435 -2.005", "As 2.040 1.391 0.035", "Ga -0.009 -1.574 1.903", "As -2.050 1.385 0.035", "As 2.013 2.630 2.138", "As -2.033 2.628 2.137", "Ga 1.985 -2.816 -1.955", "Ga -2.006 -2.815 -1.954", "Ga -0.011 -0.020 -3.972", "Ga 3.997 -0.086 0.137", "Ga 2.023 2.882 -1.921", "Ga -4.011 -0.086 0.137", "Ga -2.043 2.879 -1.920", "As -0.011 -0.353 4.092", "As 1.983 -3.076 2.140", "As -2.002 -3.075 2.139", "Ga -0.010 4.059 2.022"], "at_the_reference": ["Mn 0.000 0.000 0.000", "As 2.016 -1.447 -0.004", "As -0.009 1.443 2.021", "As -0.007 1.437 -2.026", "As -2.024 -1.443 -0.004", "Ga -0.009 0.030 3.988", "Ga 3.991 -0.040 -0.004", "Ga -0.008 0.028 -3.996", "Ga -4.003 -0.040 -0.004", "Ga 1.978 2.836 2.028", "Ga 1.978 2.835 -2.036", "Ga 2.018 -2.849 1.984", "Ga -1.995 2.837 2.027", "Ga -1.993 2.834 -2.036", "Ga 2.018 -2.848 -1.992", "Ga -2.033 -2.847 1.982", "Ga -2.032 -2.847 -1.990"]}, "notes_on_the_results": {"doubts": ["The two farthest sites differ by 0.040 eV, or 8% of the largest energy near the fault, so the reference is that uncertain."]}, "run_times": ["r²SCAN relaxation of the perfect crystal, in VASP (2 atoms): 119 s on 16 vCPUs (AMD EPYC).", "a search of a boundary's structures on the learned potential PET-MAD (36 atoms): 44 s on 16 vCPUs (AMD EPYC).", "r²SCAN relaxation of a fault, with single points of it and of the perfect crystal, in VASP (36 atoms): 2,932 s on 32 vCPUs (AMD EPYC).", "a search of a guest's sites and forms on the learned potential PET-MAD (216 atoms): 121 s on 16 vCPUs (AMD EPYC).", "r²SCAN runs of the wide cell without a guest, in VASP, 2 runs (216 atoms): 477 to 3,442 s each on 32 vCPUs (Intel Xeon).", "r²SCAN relaxation and single point of a guest at one site, in VASP, 5 runs (216 atoms): 8,976 to 35,544 s each on 32 vCPUs (AMD EPYC, Intel Xeon).", "HSE06 single points on r²SCAN's structures, in VASP, 3 runs (216 atoms): 6,614 to 7,636 s each on 32 vCPUs (AMD EPYC).", "PBEsol search for the perfect crystal's volume, in VASP (2 atoms): 22 s on 16 vCPUs (Intel Xeon).", "PBEsol single points on r²SCAN's structures, in VASP, 3 runs (216 atoms): 1,549 to 2,551 s each on 32 vCPUs (AMD EPYC, Intel Xeon)."]}